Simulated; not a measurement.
{"formula": "LaMg2Ge", "space_group": "P4/mmm", "property": "plasma frequency and Fermi velocity", "method": {"name": "r²SCAN", "program": "The DFT code and BoltzTraP2 26.3.1", "known_error": "In our tests on 28 metals, its plasma frequencies missed the measured ones by 13% in the median and were mostly too high, most of all in the magnets Fe and FeSn, at 1.7 and 2.6 times the measured."}, "notes": ["BoltzTraP2 interpolated the bands from 495 irreducible k-points. The sums over the Fermi surface are at 300 K, without spin–orbit coupling. The plasma frequency is Drude's, unscreened. All electrons are taken to have one mean free path λ, which isn't calculated. Correlations that make electrons heavier are left out."], "values": {"plasma_frequency_eV": 4.89, "rms_fermi_velocity_1e5_m_per_s": 7.48, "resistivity_times_mean_free_path_1e-16_ohm_m2": 15.9, "lowest_plasma_frequency_eV": 4.87, "highest_plasma_frequency_eV": 4.91, "resistivity_times_mean_free_path_along_best_axis_1e-16_ohm_m2": 15.6, "resistivity_times_mean_free_path_along_worst_axis_1e-16_ohm_m2": 16.5}, "structure": {"cell": {"a": 4.481, "c": 4.943}, "sites": [["La", "1a", 0, 0, 0], ["Mg", "2e", 0, 0.5, 0.5], ["Ge", "1c", 0.5, 0.5, 0]], "relaxed_in": "r²SCAN", "starting_structure": "a guess, made by putting other elements into a known structure and scaling its cell"}, "ground_state": {"method": "r²SCAN", "program": "dft", "energy_above_hull_meV_per_atom": 184, "magnetic_order": "none"}, "notes_on_the_results": {"notes": ["The plasma frequency is 4.87 eV in the ab plane and 4.91 along c, with a root mean square of 4.89. On their own k-mesh, these sums have 0.41 states per eV and atom at the Fermi level.", "The resistivity times λ is 15.6 × 10⁻¹⁶ Ω m² in the ab plane and 16.5 along c, with a harmonic mean of 15.9."]}, "run_times": {"this_property": ["r²SCAN single point with band energies, 5 runs (4 atoms, 432 k-points): from 6 s (bands at 205 k-points) to 17 s (bands at 320 k-points) on 4 vCPUs (AMD EPYC), summing to 59 s.", "BoltzTraP2, band interpolation and Boltzmann transport, 3 runs (4 atoms): from 6 s (5 bands, 84 irreducible k-points) to 9 s (6 bands, 495 irreducible k-points) on 4 vCPUs (AMD EPYC), summing to 21 s.", "Together these used 5.3 vCPU-minutes."]}}